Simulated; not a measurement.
{"formula": "Cs3VO3Se", "space_group": "P2_1/m", "property": "band gap", "method": {"name": "HSE06, without phonons or spin–orbit coupling, but for the values that name the coupling", "program": "dft", "known_error": "In our tests on 25 oxides of early transition metals to which it gave 2 to 4 eV, HSE06 missed the measured gap, mostly an edge of absorption, by 0.4 eV on average, and was usually too wide."}, "notes": ["Coordinates of k are in the reciprocal axes of the conventional cell."], "values": {"band_gap_eV": 3.99, "gap_type": "direct", "valence_top_at": "Γ", "conduction_bottom_at": "Γ", "least_direct_gap_eV": 3.99, "band_gap_with_spin_orbit_eV": 3.96}, "structure": {"cell": {"a": 6.948, "b": 6.326, "c": 9.714, "beta": 100.49}, "sites": [["Cs", "2e", 0.1673, 0.25, 0.0328], ["Cs", "2e", 0.2425, 0.25, 0.5086], ["Cs", "2e", 0.7029, 0.25, 0.2377], ["V", "2e", 0.8136, 0.25, 0.7045], ["O", "2e", 0.6955, 0.25, 0.5368], ["O", "4f", 0.0464, 0.5313, 0.2614], ["Se", "2e", 0.5821, 0.25, 0.8566]], "relaxed_in": "r²SCAN+rVV10", "starting_structure": "a guess, made by putting other elements into another crystal's structure, and relaxing or resizing it with learned potentials"}, "ground_state": {"method": "r²SCAN+rVV10", "program": "dft", "energy_above_hull_meV_per_atom": 0, "band_gap_eV": 3.14, "magnetic_order": "none"}, "notes_on_the_results": {"notes": ["The conduction bands are as low at the zone-boundary point k = (0.5, 0.5, 0), to within 0.01 eV.", "The gap with spin–orbit coupling is HSE06's, less the 0.03 eV that the coupling takes from the gap in r²SCAN on this structure."]}, "run_times": {"this_property": ["HSE06 single point with band energies (16 atoms, 12 k-points, bands at 8 k-points): 13 s on 16 vCPUs (AMD EPYC).", "r²SCAN single point (16 atoms, 24 k-points): 21 s on 4 vCPUs (Intel Xeon).", "r²SCAN single point (16 atoms, 90 k-points): 6 s on 16 vCPUs (AMD EPYC).", "r²SCAN single point with band energies, 2 runs (16 atoms, 24 k-points): 8 s (bands at 30 k-points) and 10 s (bands at 72 k-points) on 16 vCPUs.", "r²SCAN single point with band energies (16 atoms, 24 k-points, bands at 15 k-points): 24 s on 4 vCPUs (Intel Xeon).", "r²SCAN+SOC single point with band energies (16 atoms, 24 k-points, with a search for the band edges over many further k-points): 22 s on 16 vCPUs (AMD EPYC).", "Together these used 19 vCPU-minutes.", "Of these, the runs added for a study of the band edges with spin–orbit coupling (methods run: r²SCAN, r²SCAN+SOC) used 15 vCPU-minutes.", "A calculation may also rest on runs that weren't added for it."]}}